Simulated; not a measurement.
{"formula": "Cs2AgAt5", "space_group": "Fmmm", "property": "relaxed structure and formation energy", "method": {"name": "r²SCAN+rVV10", "program": "our DFT code", "known_error": "On compounds with a large volume per atom in our tests, it missed measured formation enthalpies by 0.06 eV per atom and volumes by 1.7% on average."}, "notes": ["A learned potential took the relaxation's first steps, and DFT finished it. No distortion of lower symmetry was looked for, except any that an order of spins or orbitals brings, so the crystal may be unstable against one.", "The values with spin–orbit coupling rest on a further run, with no atom moved. All the others leave it out. In our tests on six compounds, our DFT code and VASP differed by 0.01 eV per atom on average in the coupling's effect on the formation energy.", "The hull is built from a list of measured and predicted phases of these elements, in the same method. Most of those were relaxed by a learned potential and then loosely by DFT, which in a few left the potential's cell as it was.", "A label such as At1 counts that element's sites, in the structure's order.", "The formation energy is relative to bcc Cs, fcc Ag and solid At₂ (a calculated form, as the solid has never been made).", "Nearly all the compounds of At from which the hull is built are copies of like elements' compounds, so a missing competing phase is likelier than usual.", "Spin–orbit coupling, left out unless a result names it, is strong in At. In our r²SCAN tests it raised four astatides' formation energies by 0.2 eV per At atom, lowered KAtF₄'s by as much, and narrowed the astatides' gaps by up to 0.9 eV.", "Astatine has no stable isotope, so this crystal is radioactive.", "Its two gaps alone don't show whether spin–orbit coupling has inverted the bands.", "With spin–orbit coupling a gap in r²SCAN+rVV10 is usually too narrow, unless the bands are inverted, so it needn't be nearer the real one than the gap without."], "caution": "Some of these results are doubtful; see the notes after them.", "structure": {"cell": {"a": 9.165, "b": 12.671, "c": 13.466}, "sites": [["Cs", "8f", 0.25, 0.25, 0.25], ["Ag", "4a", 0, 0, 0], ["At", "4b", 0, 0, 0.5], ["At", "8h", 0, 0.2525, 0], ["At", "8i", 0, 0, 0.2037]], "relaxed_in": "r²SCAN+rVV10", "before_relaxation": {"source": "a guess, made by putting other elements into another crystal's structure, with its cell estimated from like compounds, by learned potentials and a fit to DFT's volumes", "space_group": "Fmm2", "cell": {"a": 12.747, "b": 13.67, "c": 9.974}, "sites": [["Cs", "8b", 0.25, 0.25, 0], ["Ag", "4a", 0, 0, 0.2382], ["At", "4a", 0, 0, 0.7475], ["At", "8c", 0, 0.1992, 0.2468], ["At", "8d", 0.2453, 0, 0.7476]]}}, "values": {"formation_energy_eV_per_atom": -0.821, "energy_above_hull_meV_per_atom": 44, "band_gap_eV": 1.08, "gap_is_direct": false, "least_direct_gap_eV": 1.14, "density_g_per_cm3": 6.05, "volume_Å3_per_atom": 48.87, "magnetic_order": "none", "formation_energy_with_spin_orbit_eV_per_atom": -0.737, "band_gap_with_spin_orbit_eV": 0.86, "least_direct_gap_with_spin_orbit_eV": 0.86, "dimensions_of_bonding": 3, "is_polar": false, "nearest_neighbours_Å": {"Ag–At": 2.74, "At–At": 3.14, "Cs–At": 3.96}, "neighbours": {"Cs": "8 At (4 at 3.96 and 4 at 4.07 Å) [distorted CsAt₈ cube]", "Ag": "4 At (2 at 2.74 and 2 at 3.20 Å, the nearest two 180° apart) [AgAt₄ square, uneven bonds]", "At1": "2 At at 3.14 Å (180° apart)", "At2": "1 At at 3.14 Å, 1 Ag at 3.20 Å (At–At–Ag 180°) and 4 Cs at 4.07 Å", "At3": "1 Ag at 2.74 Å and 4 Cs at 3.96 Å"}, "lowest_mixture_of_other_formulas": [{"formula": "CsAt3", "space_group": "Pnma", "share_of_atoms": 0.5, "formation_energy_eV_per_atom": -0.846, "structure_is_by_analogy": true}, {"formula": "AgAt", "space_group": "P6_3mc", "share_of_atoms": 0.25, "formation_energy_eV_per_atom": -0.152, "structure_is_by_analogy": true}, {"formula": "CsAt", "space_group": "Pm-3m", "share_of_atoms": 0.25, "formation_energy_eV_per_atom": -1.614, "structure_is_by_analogy": true}], "energy_above_that_mixture_meV_per_atom": 44}, "notes_on_the_results": {"notes": ["The crystal's relaxation began in space group Fmm2 with 8 atoms in the primitive cell, and ended within 0.03 Å of the higher symmetry of space group Fmmm.", "Another structure of this formula, one built by analogy with a form of Cs₂AgI₅, in space group Fmm2, lies 2 meV per atom above the crystal, which counts as a tie, and its volume is about 3% larger.", "No moments survive from a start with parallel spins.", "The band gap is indirect, from a point near k = (0.45, 0, 0.48) to the zone-boundary point k = (0, 1, 1). The least direct gap lies at a point near k = (0.06, 1, 0.48). Here k is in the reciprocal axes of the conventional cell.", "At its size, the gap in r²SCAN+rVV10 is typically 20 to 40% too narrow, by our tests, and can be under half the real one."]}, "run_times": {"relaxation_and_ground_state": ["The learned potential PET-MAD, first guess at the structure, which DFT may not use (8 atoms): 10 s on 4 vCPUs (Intel Xeon).", "Our DFT code, r²SCAN+rVV10 single point, 2 runs (8 atoms, 3×3×3 k-mesh): 42 s and 95 s (spin-polarised) on 4 vCPUs (Intel Xeon).", "Our DFT code, r²SCAN+rVV10 relaxation, unconverged (8 atoms, 3×3×3 k-mesh, 30 steps): 19 min on 4 vCPUs (Intel Xeon).", "Our DFT code, r²SCAN+rVV10 relaxation (8 atoms, 3×3×3 k-mesh, 5 steps): 3.0 min on 4 vCPUs (Intel Xeon).", "Our DFT code, r²SCAN+rVV10 relaxation (8 atoms, 105 k-points, 14 steps): 4.0 min on 16 vCPUs (Intel Xeon).", "Our DFT code, r²SCAN+rVV10 single point with band energies, 2 runs (8 atoms, 3×3×3 k-mesh): 29 s (bands at 46 k-points) and 31 s (bands at 66 k-points) on 16 vCPUs (Intel Xeon).", "Our DFT code, r²SCAN+rVV10 single point with band energies (8 atoms, 3×3×3 k-mesh, bands at 36 k-points): 1.9 min on 4 vCPUs (Intel Xeon).", "Our DFT code, r²SCAN+rVV10+SOC single point with band energies, 2 runs (8 atoms, 3×3×3 k-mesh): 66 s (bands at 11 k-points) and 26 min (with a search for the band edges over many further k-points) on 16 vCPUs (Intel Xeon).", "Together these used 10 vCPU-hours."]}}